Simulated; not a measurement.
{"film": "amorphous InGaZnO₄ of low density (5.53 g/cm³)", "defect": "one added Cl", "series": "Added Cl atoms in amorphous InGaZnO₄ of low density (5.53 g/cm³), from site to site", "method": "Plane-wave PAW DFT in our DFT code, at the one k-point (¼, ¼, ¼) and at the film's own fixed lattice. r²SCAN found the structures, with the middle of a smooth cutoff at 330 eV in the searches and then at 540 eV. HSE06, DD-PBE0 and HISS are single points at those structures, at 510 eV. DD-PBE0 has 1/ε∞ = 0.292 of exact exchange, by the film's calculated ε∞, and HISS is a double range-separated hybrid. An even number of electrons was relaxed without spin, and then tested for a lower magnetic state in r²SCAN, but not in the hybrids. \"HSE06, relaxed\" is no single point, but has each structure converged again in HSE06. At each charge DFT relaxed starting structures about the site. Where a first round of those gave a form of the wanted sort, with an even number of electrons, a learned potential proposed more. The lowest form of that sort was taken, which needn't be the lowest in the cell. Where hops were searched, it then settled, step by step, into any lower minimum that it reaches with its charge kept, either over less than 0.2 eV or, if that minimum is no hop away, by a way no higher than its lowest hop. The film wasn't annealed about it. Only the ion Cl⁻ was searched, between the film's atoms or in the place of an O that it pushes out. The first starts lay within about 3.5 Å of the chosen O, and were followed wherever they relaxed to. A hop moves the defect by over 1.5 Å, or changes which anions are bonded to each other. It keeps its charge all the way, and in r²SCAN has a barrier back of at least 0.15 eV. Ways on which the charge leaves for a band weren't aimed at, and don't count. A move of under 2.5 Å counts only if the ion both loses a metal and gains one. Changing places with an O was hardly searched. A hop may only cross the void that it's in, and leaving that can take several times as much, so the lowest doesn't show how mobile it is. A hop's barrier is r²SCAN's highest saddle over the start, with no zero-point energy or correction for images. Where it has several, those within 0.1 eV of that one were tested too, and some lower ones, as where its prefactor is large. Its rate adds the waiting time over any of them that lengthens the wait by a quarter or more in some method. An untested one may still be the slowest. A rate is along that one way, and counts no time in any minimum but the start. A hop's end may fall further. A single hop may be undone, so these aren't the activation energies of diffusion. Climbing-image nudged elastic bands (NEBs) ran towards the likeliest neighbouring minima. A saddle was sought at each hump, and any that converged was relaxed down both sides, until saddles, or NEBs with no hump, joined the two ends, or a few rounds had run. The lowest hops found are given, with each sort of end in turn. Rates are from harmonic transition-state theory with quantum modes and no thermal expansion, times Skodje and Truhlar's tunnelling factor for a parabolic barrier. A prefactor is one saddle's rate divided by exp(−barrier/kT), so it includes the zero-point energy, which the barrier leaves out. Every method's rate has r²SCAN's prefactor, in which any other mode within 15 cm⁻¹ of zero counts as 15. The modes are the whole cell's, at the lower cutoff. Structures and charges are r²SCAN's. A way that was still unjoined after a few rounds of NEBs was dropped, unless those put it under every joined hop, in which case more were run. In, Ga and Zn count as bonded to O, F or N within 2.65, 2.35 and 2.5 Å, and to Cl within 0.35 more. Two anions are bonded within 2.1 Å, or 2.3 with Cl. A metal's count of O leaves out an added O₂. Its bond to O is broken or made if it passes that length by 0.15 Å on both sides.", "film's_making": "The film is modelled by 8 cubic, periodic and stoichiometric cells of 168 atoms, with no surface and no hydrogen of their own. A learned potential cooled each from a melt, at 10 K/ps from 1,900 to 700 K, in a swollen box that it then released, which left it less dense, with wider voids. r²SCAN relaxed the cells to zero pressure, though a cube keeps a shear stress of about 1 GPa, and aged them: it put a vacancy (neutral, and +2) or a proton at each O, or a hydride beside each metal atom, relaxed, undid that and relaxed again, and kept any form that was over 0.04 eV lower with no O–O or metal–metal bond. A wider search can still find lower ones. A sputtered or ALD film isn't made so, and its structure may differ.", "known_errors": "At 14 sites of seven such defects in two compositions, r²SCAN's search was repeated with about twice the starts and paths. Two, of F and Cl in an O's place, found lower starts and hadn't ended. Of the others' 14 lowest barriers, eight stayed within 0.05 eV, and six fell, by 3 to 23%, so a lower hop is often missed. Converged again in cells four times as large, in r²SCAN at the lower cutoff, 13 barriers moved by 0.06 eV (root mean square; 4% of their mean), and one of them by about 20%. Another, which moves 26 atoms, didn't converge there. At the same structures, 94 r²SCAN barriers, none of them O₂'s, differed in VASP by 0.05 eV (root mean square; 4% of their mean), and the oxide ion's by 9%. Against the RPA at the same structures, 131 barriers of F, Cl, N₂ and the oxide ion differed by 8% in r²SCAN, 4% in HSE06, 5% in DD-PBE0 and 14% in HISS (root mean squares, over their mean of 1.3 eV). These defects' prefactors weren't tested, and nor was the harmonic approximation.", "lab_check": "We know of no measured barrier or rate that is surely this defect's, so these values are unchecked.", "cell": {"atoms": "In24 Ga24 Zn24 O96", "side_Å": 13.09, "film's_density_g/cm³": 5.53}, "site": "cell 5, site 152, an O that was chosen at random, apart from its cell's others", "charges": [{"charge": "−1", "start": {"it_is": "a chloride ion", "its_anions": [{"atom": "Cl", "its_metals_(and_how_many_O_each_has)": "Ga at 2.37 Å (4 O), Zn at 2.75 Å (4 O)", "Bader_charge_e": -0.67}]}, "search": "21 relaxations at neighbouring places, 21 NEBs and 23 saddles, some of which may be the same", "hops": [{"hop": "Cl moves to another place", "its_move_Å": 3.59, "its_metals": {"kept": "none", "lost": "GaZn", "gained": "Ga2"}, "saddles_on_the_way": 3, "film's_change": {"furthest_move": "Cl by 3.59 Å", "move_over_0.5_Å": "1 Cl, 4 O, 1 In and 1 Zn", "bonds_broken": "3 In–O", "bonds_made": "1 In–O and 1 Zn–O"}, "saddle": {"its_unstable_mode_moves_most": "Cl", "its_anions": [{"atom": "Cl", "its_metals_(and_how_many_O_each_has)": "Ga at 2.31 Å (4 O), Ga at 2.68 Å (4 O)", "Bader_charge_e": -0.7}], "atoms_within_3.5_Å_of_the_moving_Cl_xyz": "Cl 0.00 0.00 0.00; Ga -0.68 1.73 -1.37; Ga -0.43 -1.60 2.11; O 1.20 -2.03 1.60; O -2.49 1.40 -0.60; O 1.04 2.55 -1.07; O -2.21 -1.27 1.52; O 2.77 0.63 0.99; O -0.50 0.66 -2.89; Ga 2.63 -1.24 0.89; Ga 2.73 1.79 -0.47; Zn -3.16 0.39 0.88; O 2.68 0.52 -2.09", "imaginary_wavenumber_cm⁻¹": 64}, "end": {"it_is": "a chloride ion", "its_anions": [{"atom": "Cl", "its_metals_(and_how_many_O_each_has)": "Ga at 2.41 Å (4 O), Ga at 2.47 Å (4 O)", "Bader_charge_e": -0.67}]}, "end_over_the_start_eV": {"r²SCAN": 0.07, "HSE06": 0.03, "DD-PBE0": 0.02, "HISS": 0.01, "HSE06, relaxed": 0.05}, "barrier_eV": {"r²SCAN": 0.84, "HSE06": 0.79, "DD-PBE0": 0.77, "HISS": 0.78, "HSE06, relaxed": 0.81}, "barrier's_range_across_methods": {"eV": 0.07, "percent_of_their_mean": 8}, "repeats": [{"method": "r²SCAN in VASP 6.6.1, with its usual PAW potentials (In_d, Ga_d, Zn, O and Cl), at 600 eV and at the same k-point and structures. Where a filled level lies within 0.5 eV of the conduction edge, the lower of a singlet and a triplet is taken. A charged cell's PBEsol start warns of BRMIX, as it begins from neutral atoms.", "barrier_eV": 0.86}], "zero-point_change_eV": 0.01, "rates": {"100 °C": {"prefactor_THz": 1.3, "log10_of_the_rate_per_second": {"r²SCAN": 0.7, "HSE06": 1.4, "DD-PBE0": 1.6, "HISS": 1.6, "HSE06, relaxed": 1.2}, "range_in_decades": 0.9}, "250 °C": {"prefactor_THz": 1.3, "log10_of_the_rate_per_second": {"r²SCAN": 4.0, "HSE06": 4.5, "DD-PBE0": 4.7, "HISS": 4.6, "HSE06, relaxed": 4.3}, "range_in_decades": 0.6}, "400 °C": {"prefactor_THz": 1.4, "log10_of_the_rate_per_second": {"r²SCAN": 5.8, "HSE06": 6.2, "DD-PBE0": 6.3, "HISS": 6.3, "HSE06, relaxed": 6.1}, "range_in_decades": 0.5}}}, {"hop": "Cl moves to another place", "its_move_Å": 3.47, "its_metals": {"kept": "none", "lost": "GaZn", "gained": "InGaZn"}, "saddles_on_the_way": 1, "film's_change": {"furthest_move": "Cl by 3.47 Å", "move_over_0.5_Å": "1 Cl, 7 O and 2 In", "bonds_broken": "4 In–O and 1 Zn–O", "bonds_made": "2 In–O, 1 Ga–O and 1 Zn–O"}, "saddle": {"its_unstable_mode_moves_most": "Cl", "its_anions": [{"atom": "Cl", "its_metals_(and_how_many_O_each_has)": "Zn at 2.52 Å (4 O)", "Bader_charge_e": -0.7}], "atoms_within_3.5_Å_of_the_moving_Cl_xyz": "Cl 0.00 0.00 0.00; Zn -2.18 -1.24 0.21; O 1.34 -1.18 -2.08; Ga -1.57 2.13 0.74; Ga 1.50 2.27 -0.52; O -2.35 0.55 1.44; O 1.67 -1.74 1.57; O -0.10 2.97 0.10; Ga 0.04 -2.05 2.31; O 2.54 1.56 0.81; O -2.73 -0.37 -1.42; In 1.76 -2.56 -0.47; O -1.74 -2.12 1.88", "imaginary_wavenumber_cm⁻¹": 77}, "end": {"it_is": "a chloride ion", "its_anions": [{"atom": "Cl", "its_metals_(and_how_many_O_each_has)": "Zn at 2.33 Å (4 O), Ga at 2.47 Å (4 O), In at 2.70 Å (6 O)", "Bader_charge_e": -0.64}]}, "end_over_the_start_eV": {"r²SCAN": 1.39, "HSE06": 1.27, "DD-PBE0": 1.22, "HISS": 1.18, "HSE06, relaxed": 1.29}, "barrier_eV": {"r²SCAN": 1.62, "HSE06": 1.56, "DD-PBE0": 1.53, "HISS": 1.51, "HSE06, relaxed": 1.59}, "barrier's_range_across_methods": {"eV": 0.11, "percent_of_their_mean": 7}, "zero-point_change_eV": 0.04, "rates": {"100 °C": {"prefactor_THz": 0.69, "log10_of_the_rate_per_second": {"r²SCAN": -10.0, "HSE06": -9.2, "DD-PBE0": -8.9, "HISS": -8.6, "HSE06, relaxed": -9.6}, "range_in_decades": 1.4}, "250 °C": {"prefactor_THz": 0.88, "log10_of_the_rate_per_second": {"r²SCAN": -3.7, "HSE06": -3.1, "DD-PBE0": -2.8, "HISS": -2.6, "HSE06, relaxed": -3.4}, "range_in_decades": 1.0}, "400 °C": {"prefactor_THz": 0.98, "log10_of_the_rate_per_second": {"r²SCAN": -0.1, "HSE06": 0.3, "DD-PBE0": 0.5, "HISS": 0.7, "HSE06, relaxed": 0.1}, "range_in_decades": 0.8}}}], "barriers_of_the_other_hops_that_were_found,_in_r²SCAN_at_the_lower_cutoff_eV": [1.98, 2.23, 2.73, 2.8]}], "note_on_the_runs": "A run of rough relaxations has up to four, with the time of all and the steps of the longest.", "run_times": ["rough r²SCAN relaxations of a search, in our DFT code, 6 runs (169 atoms): 270 to 1,033 s each on 4 vCPUs (AMD EPYC, Intel Xeon).", "rough r²SCAN bands, with their saddles and descents, in our DFT code, 21 runs (169 atoms): 303 to 5,671 s each on 4 vCPUs (AMD EPYC, Intel Xeon).", "r²SCAN saddle search and single point, in our DFT code, 2 runs (169 atoms): 318 to 320 s each on 8 vCPUs (AMD EPYC).", "single points in HSE06, DD-PBE0, HISS, with the search for lower states, in our DFT code, 4 runs (169 atoms): 42 to 71 s each on one H100.", "HSE06 saddle search and single point, in our DFT code, 2 runs (169 atoms): 28 to 41 s each on one H100.", "r²SCAN relaxation and single point, in our DFT code, 2 runs (169 atoms): 229 to 565 s each on 8 vCPUs (AMD EPYC, Intel Xeon).", "HSE06 relaxation and single point, in our DFT code, 2 runs (169 atoms): 28 to 35 s each on one H100.", "the whole cell's rough r²SCAN force constants, by finite differences, in our DFT code, 3 runs (169 atoms): 185 to 219 s each on one H100."]}